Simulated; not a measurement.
{"material": "P6₃/mmc Ti₂GaN(0001) on Pbcm CaNb₂O₄(010)", "family": "metals on semiconductors and insulators", "design": {"substrate": "CaNb2O4", "film": "Ti2GaN", "fit": 1}, "method": "One abrupt interface between two stoichiometric slabs in vacuum, at 0 K, with the film strained to the substrate. Indices are on the axes of each space group's standard setting. Each crystal was relaxed beforehand in r²SCAN+rVV10 in VASP. The learned potential PET-MAD ranked its faces and endings, and with D3 chose the arrangement, and but for magnetic metals and some other magnets set the film's thinning and inner displacements and each slab's far face, which DFT holds as they are. r²SCAN+rVV10 in our DFT code (PAW, 480 eV, dipole correction) relaxed up to 6 Å on each side of the interface, and the same atoms of each slab alone, for up to three pairs of endings. The values are those of the pair with the highest work of separation less the cost of its two cuts, which is the potential's less what the bare slabs gain in DFT. Band edges are those of the unstrained bulk crystals in HSE06, plus any spin–orbit shift from r²SCAN in VASP, lined up by the atoms' potentials in each slab's middle, and followed to the interface along any field there.", "check_against_measurements": {"summary": "The barriers were compared with published measurements on 249 pairs, whatever face was measured and with a pair's two barriers related by its measured gap, and were 0.45 eV off for electrons and 0.53 for holes (root mean square), with the largest misses on wide gaps. Their differences between two substrates under one metal beat predicting none, though for electrons only narrowly without the gaps of over 5 eV, but those between two metals on one substrate didn't: they were 0.44 eV off against 0.38, though 70% of those measured at 0.2 eV or more had the right sign. The works were compared with those of 62 pairs, mostly from liquid drops on ceramics or glass and then raised by 28% (the median by which the solid metals' calculated surface energies exceed their liquids' measured surface tensions), and were 0.76 J/m² too high on average, most of all on nitrides, SiC and diamond, and their differences were worse than predicting none (1.04 against 0.54 J/m²). The dipole is unchecked. Where two metals' barriers were calculated to differ by 0.65 eV or more, the measured difference was typically a third of that, so a ranking of metals is the calculation's, and may not hold in real contacts. The 25 electron barriers that were calculated at 0.6 eV or less, with 1.5 eV or more for holes, were 0.5 eV too low on average. About a fifth of the library was added after this comparison: most of its magnets, ordered alloys and semimetals, every crystal of over 24 atoms, and those with Pr, Nd or a noble gas. Eleven electron barriers with those metals, seven of them Cr's, were then 0.77 eV off, or 0.43 without Cr on BN, which was 2.2 eV too low. Three more were stopped unfinished.", "properties": {"electron barrier": {"bar": "missed, with an error in a change of substrate of 0.63 eV, against a bar of 0.40 and 1.31 for predicting no change", "least_change_taken_as_resolved": "0.65 eV"}, "hole barrier": {"bar": "missed, with an error in a change of substrate of 0.80 eV, against a bar of 0.40 and 1.71 for predicting no change", "least_change_taken_as_resolved": "0.8 eV"}}, "failed": {"a barrier's change between two metals on one substrate": "an error of 0.44 eV, against a bar of 0.40 and 0.38 for predicting no change", "work of separation": "an error in a change of 1.04 J/m², against a bar of 0.45 and 0.54 for predicting no change"}}, "known_limit": "Against measurements of liquid metals on crystals with a gap, this method's works of separation did worse than predicting no change. They are those of ideal, clean faces, and can be many times the measured ones, above all on diamond, SiC and nitrides.", "warnings": ["Only those faces of CaNb₂O₄ that have small cells were tried, so it may have one of lower energy.", "Nothing tests how far the two crystals would react in time, or whether this interface could be grown. Other faces, endings or oxygen contents can give very different values."], "caution": "Some of these results are doubtful; see the notes after them.", "substrate": {"formula": "CaNb2O4", "space_group": "Pbcm", "lattice_lengths_A": [5.048, 11.88, 5.831], "face": "(010)", "cells_in_the_ending": 1, "outer_planes_before_relaxing": "Ca, O₄ at 1.6 Å, Nb₄ at 2.9 Å (the cut goes through a plane of Ca₂, and leaves it partly filled, with Ca)", "on_the_relaxed_bare_face": "each element's outermost atom lies at a depth of 0.0 Å for Ca, 1.4 Å for O and 2.7 Å for Nb", "hse06_gap_eV": 2.09, "r2scan_rvv10_gap_without_spin_orbit_coupling_eV": 1.5, "spin_orbit_coupling_included": true, "bare_ionisation_energy_eV": 2.35, "bare_electron_affinity_eV": 0.25}, "film": {"formula": "Ti2GaN", "space_group": "P6_3/mmc", "lattice_lengths_A": [2.993, 2.993, 13.243], "face": "(0001)", "cells_in_the_ending": 1, "outer_planes_before_relaxing": "Ti, N at 1.2 Å, Ti at 2.3 Å", "on_the_relaxed_bare_face": "each element's outermost atom lies at a depth of 0.0 Å for Ti, 1.2 Å for N and 4.5 Å for Ga", "note": "The lattice lengths are the unstrained crystal's, and the bare levels the strained film's.", "bare_work_function_eV": 4.88}, "fit": "4 cells of Ti₂GaN(0001) on 1 of CaNb₂O₄(010), with [1-100] along [100], in 29.4 Å² and 88 atoms; the film is strained by −2.6% and −2.6% in the plane and +1.5% along its normal", "values": {"electron_barrier_eV": 2.07, "hole_barrier_eV": 0.02, "work_of_separation_J_per_m2": 1.16, "shortest_distance_across_A": 3.54, "interface_dipole_eV": 2.56}, "standard_errors": {"electron_barrier_eV": 0.2, "hole_barrier_eV": 0.2, "interface_dipole_eV": 0.2}, "definitions": {"electron_barrier_eV": "The substrate's conduction edge less the Fermi level.", "hole_barrier_eV": "The Fermi level less the substrate's valence edge.", "work_of_separation_J_per_m2": "The energy to part the interface into two relaxed slabs, with the film still strained.", "shortest_distance_across_A": "The shortest distance between an atom of the substrate and one of the film.", "interface_dipole_eV": "How far joining raises the film's levels against the substrate's, from where a common vacuum level puts them.", "standard_errors": "Rough allowances for tied endings, a field in a slab, charge in r²SCAN's bands or a semimetal's gap on the k-mesh. They aren't statistical, and leave out the method's own error."}, "search": ["the learned potential PET-MAD, with D3's dispersion, relaxed 64 placings of 4 pairs of endings, and has a work of separation of 1.56 J/m² for this one", "CaNb₂O₄ ends, before relaxing and in one cell of its face, in Ca, O₄ at 1.6 Å, Nb₄ at 2.9 Å (the cut goes through a plane of Ca₂, and leaves it partly filled, with Ca)", "Ti₂GaN ends, before relaxing and in one cell of its face, in Ti, N at 1.2 Å, Ti at 2.3 Å"], "other_endings": ["in the same DFT with CaNb₂O₄ ending in Ca, O₄ at 1.7 Å, Nb₄ at 3.0 Å (the cut goes through a plane of Ca₂, and leaves it partly filled, with Ca), which ranks 0.09 J/m² behind: electron barrier 2.08 eV, hole barrier 0.01 eV, dipole +2.44 eV and work of separation 1.21 J/m², with a bare ionisation energy of 2.45 eV for CaNb₂O₄ and Ti–Ca nearest across (its joined cell's furthest atom, of Ca, moved 0.22 Å; less sure, for charge in r²SCAN's own bands and states deep in a bare slab's gap)", "in the same DFT with Ti₂GaN ending in Ga, Ti at 2.2 Å, which ranks 0.29 J/m² behind: electron barrier 2.05 eV, hole barrier 0.05 eV, dipole +1.91 eV and work of separation 0.89 J/m², with a bare work function of 4.21 eV for Ti₂GaN and Ga–Ca nearest across (its joined cell's furthest atom, of Ca, moved 0.17 Å; less sure, for charge in r²SCAN's own bands and states deep in a bare slab's gap)"], "bonding": "shortest distance across 3.54 Å (Ti–Ca, the film's atom first); contacts within 1.17 times their covalent radii and 0.7 Å of both atoms' shortest: Ti–Ca 10.2 per nm² at 3.54–3.57 Å", "structure": {"cell_A": [[5.048, 0.0, 0.0], [0.0, 5.831, 0.0], [0.0, 0.0, 50.4]], "symbols": "Ca O O O O Nb Nb Nb Nb O O O O Ca Ca O O O O Nb Nb Nb Nb O O O O Ca Ca O O O O Nb Nb Nb Nb O O O O Ca Ca O O O O Nb Nb Nb Nb O O O O Ca Ga Ti N Ti Ga Ti N Ti Ga Ti N Ti Ga Ti N Ti Ga Ti N Ti Ga Ti N Ti Ga Ti N Ti Ga Ti N Ti", "substrate_atoms": 56, "positions_from_the_learned_potential_A": [[0.89, 4.37, 6.52], [0.05, 2.9, 7.88], [0.05, 0.01, 7.88], [2.58, 4.37, 7.87], [2.55, 1.45, 7.95], [4.24, 4.37, 9.16], [1.74, 0.01, 9.2], [1.74, 2.9, 9.2], [4.23, 1.46, 9.17], [2.57, 4.37, 10.47], [2.59, 1.46, 10.49], [0.02, 2.92, 10.51], [0.02, 5.82, 10.52], [0.97, 1.46, 12.1], [4.08, 4.37, 12.19], [5.01, 2.89, 13.78], [5.01, 0.03, 13.78], [2.49, 4.37, 13.81], [2.46, 1.46, 13.85], [0.8, 4.37, 15.07], [3.31, 0.0, 15.11], [3.31, 2.92, 15.11], [0.8, 1.46, 15.16], [2.46, 4.37, 16.38], [2.49, 1.46, 16.42], [5.01, 2.94, 16.45], [5.01, 5.8, 16.45], [4.08, 1.46, 18.04], [0.97, 4.37, 18.13], [0.04, 2.89, 19.72], [0.04, 0.03, 19.72], [2.56, 4.37, 19.75], [2.59, 1.46, 19.79], [4.24, 4.37, 21.01], [1.74, 0.0, 21.05], [1.74, 2.92, 21.05], [4.24, 1.46, 21.1], [2.59, 4.37, 22.32], [2.56, 1.46, 22.36], [0.04, 2.94, 22.39], [0.04, 5.8, 22.39], [0.97, 1.46, 23.98], [4.08, 4.37, 24.07], [5.03, 2.91, 25.65], [5.03, 0.01, 25.65], [2.46, 4.38, 25.67], [2.47, 1.46, 25.69], [0.82, 4.38, 27.0], [3.31, 5.83, 26.96], [3.31, 2.93, 26.96], [0.81, 1.46, 27.0], [2.5, 4.38, 28.21], [2.49, 1.46, 28.25], [4.99, 2.91, 28.23], [4.99, 0.01, 28.23], [4.16, 1.46, 29.86], [1.61, 2.91, 43.88], [2.46, 4.37, 41.69], [3.3, 2.92, 40.52], [1.62, 2.92, 39.33], [2.46, 4.38, 37.18], [1.62, 2.93, 35.02], [3.3, 2.92, 33.84], [2.47, 4.38, 32.61], [1.61, 5.83, 43.88], [2.46, 1.46, 41.69], [3.3, 0.0, 40.52], [1.62, 0.0, 39.33], [2.46, 1.46, 37.18], [1.62, 5.83, 35.02], [3.3, 0.01, 33.84], [2.44, 1.46, 32.69], [4.14, 4.37, 43.88], [4.98, 5.83, 41.69], [0.78, 4.37, 40.52], [4.14, 4.37, 39.33], [4.98, 0.0, 37.18], [4.13, 4.38, 35.02], [0.78, 4.38, 33.84], [4.98, 5.82, 32.7], [4.14, 1.45, 43.88], [4.98, 2.91, 41.69], [0.78, 1.46, 40.52], [4.14, 1.46, 39.33], [4.98, 2.92, 37.18], [4.14, 1.46, 35.03], [0.77, 1.46, 33.86], [4.99, 2.93, 32.7]], "relaxed_positions_A": [[0.89, 4.37, 6.52], [0.05, 2.9, 7.88], [0.05, 0.01, 7.88], [2.58, 4.37, 7.87], [2.55, 1.45, 7.95], [4.24, 4.37, 9.16], [1.74, 0.01, 9.2], [1.74, 2.9, 9.2], [4.23, 1.46, 9.17], [2.57, 4.37, 10.47], [2.59, 1.46, 10.49], [0.02, 2.92, 10.51], [0.02, 5.82, 10.52], [0.97, 1.46, 12.1], [4.08, 4.37, 12.19], [5.01, 2.89, 13.78], [5.01, 0.03, 13.78], [2.49, 4.37, 13.81], [2.46, 1.46, 13.85], [0.8, 4.37, 15.07], [3.31, 0.0, 15.11], [3.31, 2.92, 15.11], [0.8, 1.46, 15.16], [2.46, 4.37, 16.38], [2.49, 1.46, 16.42], [5.01, 2.94, 16.45], [5.01, 5.8, 16.45], [4.08, 1.46, 18.04], [0.97, 4.37, 18.13], [0.04, 2.89, 19.72], [0.04, 0.03, 19.72], [2.56, 4.37, 19.75], [2.59, 1.46, 19.79], [4.24, 4.37, 21.01], [1.74, 0.0, 21.05], [1.74, 2.92, 21.05], [4.24, 1.46, 21.1], [2.59, 4.37, 22.32], [2.56, 1.46, 22.36], [0.04, 2.94, 22.39], [0.04, 5.8, 22.39], [0.97, 1.46, 23.98], [4.08, 4.37, 24.07], [5.01, 2.9, 25.64], [5.01, 0.02, 25.64], [2.46, 4.37, 25.67], [2.45, 1.46, 25.7], [0.8, 4.37, 26.99], [3.3, 5.82, 26.96], [3.3, 2.92, 26.96], [0.8, 1.46, 27.0], [2.48, 4.37, 28.17], [2.5, 1.46, 28.24], [4.97, 2.9, 28.24], [4.97, 0.02, 28.24], [4.15, 1.46, 29.79], [1.59, 2.91, 44.13], [2.44, 4.37, 41.95], [3.28, 2.91, 40.77], [1.6, 2.91, 39.59], [2.44, 4.37, 37.43], [1.6, 2.92, 35.24], [3.28, 2.92, 34.07], [2.45, 4.37, 32.87], [1.59, 5.82, 44.13], [2.44, 1.45, 41.95], [3.28, -0.0, 40.77], [1.6, -0.0, 39.59], [2.44, 1.46, 37.43], [1.6, 5.82, 35.24], [3.28, -0.0, 34.07], [2.44, 1.46, 32.92], [4.12, 4.37, 44.13], [4.96, 5.83, 41.95], [0.76, 4.37, 40.77], [4.12, 4.37, 39.59], [4.96, -0.0, 37.43], [4.13, 4.37, 35.24], [0.77, 4.37, 34.05], [4.96, 5.84, 32.92], [4.12, 1.45, 44.13], [4.96, 2.91, 41.95], [0.76, 1.45, 40.77], [4.12, 1.46, 39.59], [4.96, 2.92, 37.43], [4.13, 1.46, 35.25], [0.76, 1.46, 34.07], [4.96, 2.91, 32.92]], "largest_force_eV_per_A": 0.041}, "notes_on_the_results": {"warnings": ["Alone, the slab of CaNb₂O₄ has states deep in its gap, as a face that isn't fully reconstructed does. Its bare levels, the dipole and the work may therefore be far from a real surface's, and so may the line-up where the crystals hardly bond.", "The Fermi level has reached r²SCAN's own valence band, whose carriers hold it back, so the barriers are less sure. The edges are read just behind the relaxed atoms."]}, "run_times": ["structure search with the learned potential PET-MAD and D3 (88 atoms): 181 s on 16 vCPUs (AMD EPYC).", "r²SCAN+rVV10 potentials and edges of a bulk crystal in our DFT code (28 atoms): 12 s on 16 vCPUs (Intel Xeon).", "HSE06 band edges of a bulk crystal in our DFT code (28 atoms): 9 s on 60 vCPUs (AMD EPYC).", "r²SCAN+rVV10 relaxation of a slab in our DFT code, 5 runs (56 to 88 atoms): 219 to 3,068 s each on 16 vCPUs (AMD EPYC).", "r²SCAN+rVV10 single point of a slab in our DFT code, 5 runs (56 to 88 atoms): 190 to 1,201 s each on 16 vCPUs (AMD EPYC, Intel Xeon).", "r²SCAN+rVV10 relaxation of a slab in our DFT code, 2 runs (32 atoms): 34 to 50 s each on 16 vCPUs (AMD EPYC).", "r²SCAN+rVV10 single point of a slab in our DFT code, 2 runs (32 atoms): 13 to 29 s each on 16 vCPUs (AMD EPYC)."]}